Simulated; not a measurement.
{"material": "Fm-3m Tl₂PtCl₆(110) on Pnma SrIn₂O₄(001)", "family": "junctions of semiconductors and insulators", "design": {"substrate": "SrIn2O4", "film": "Tl2PtCl6", "fit": 1}, "method": "One abrupt interface between two stoichiometric slabs in vacuum, at 0 K, with the film strained to the substrate. Indices are on the axes of each space group's standard setting. Each crystal was relaxed beforehand in r²SCAN+rVV10 in VASP. The learned potential PET-MAD ranked its faces and endings, and with D3 chose the arrangement, and but for magnetic metals and some other magnets set the film's thinning and inner displacements and each slab's far face, which DFT holds as they are. r²SCAN+rVV10 in our DFT code (PAW, 480 eV, dipole correction) relaxed up to 6 Å on each side of the interface, and the same atoms of each slab alone, for up to three pairs of endings. The values are those of the pair with the highest work of separation less the cost of its two cuts, which is the potential's less what the bare slabs gain in DFT. Band edges are those of the unstrained bulk crystals in HSE06, plus any spin–orbit shift from r²SCAN in VASP, lined up by the atoms' potentials in each slab's middle, and followed to the interface along any field there.", "check_against_measurements": {"summary": "The valence offsets were compared with published measurements on 103 pairs, whatever face was measured, and the conduction offsets on 40, many of them derived from measured gaps. They were 0.91 and 0.93 eV off (root mean square). Half of the valence offsets were within 0.38 eV, but 19 missed by over 1 eV, and the worst by 3.9 eV. Sorted afterwards, those with a face that is said to be made neutral by a partly filled plane, or with a warning of a field, did no better than predicting no change, and those with a gap of over 6 eV were about 1.2 eV off. The work and the dipole are unchecked. About a fifth of the library was added after this comparison: most of its magnets, ordered alloys and semimetals, every crystal of over 24 atoms, and those with Pr, Nd or a noble gas.", "properties": {"valence offset": {"bar": "missed, with a mean error in a change of 0.92 eV, against a bar of 0.35 and 1.76 for predicting no change", "least_change_taken_as_resolved": "0.95 eV"}, "conduction offset": {"bar": "missed, with a mean error in a change of 0.70 eV, against a bar of 0.35 and 1.42 for predicting no change", "least_change_taken_as_resolved": "0.95 eV"}}}, "known_limit": "Our DFT code often warns that a k-mesh, which is shifted off Γ, lacks the crystal's symmetry. For 107 bulk crystals with that warning, the HSE06 gaps were within 0.1 eV of VASP's. Its effect on the slabs is untested.", "warnings": ["Only those faces of SrIn₂O₄ that have small cells were tried, so it may have one of lower energy.", "Nothing tests how far the two crystals would react in time, or whether this interface could be grown. Other faces, endings or oxygen contents can give very different values."], "caution": "Some of these results are doubtful; see the notes after them.", "substrate": {"formula": "SrIn2O4", "space_group": "Pnma", "lattice_lengths_A": [9.829, 3.275, 11.516], "face": "(001)", "cells_in_the_ending": 1, "outer_planes_before_relaxing": "O, SrO at 0.7 Å, In₂ at 1.3 Å, O at 1.6 Å", "on_the_relaxed_bare_face": "each element's outermost atom lies at a depth of 0.0 Å for O, 0.7 Å for Sr and 1.0 Å for In", "hse06_gap_eV": 3.49, "r2scan_rvv10_gap_without_spin_orbit_coupling_eV": 2.58, "spin_orbit_coupling_included": true, "bare_ionisation_energy_eV": 6.8, "bare_electron_affinity_eV": 3.31}, "film": {"formula": "Tl2PtCl6", "space_group": "Fm-3m", "lattice_lengths_A": [9.698, 9.698, 9.698], "face": "(110)", "cells_in_the_ending": 1, "outer_planes_before_relaxing": "Cl₂, Tl₂PtCl₂ at 1.6 Å (the cut goes through a plane of Cl₄, and leaves it partly filled, with Cl₂)", "on_the_relaxed_bare_face": "each element's outermost atom lies at a depth of 0.0 Å for Cl, 1.6 Å for Pt and 1.7 Å for Tl", "note": "The lattice lengths are the unstrained crystal's, and the bare levels the strained film's.", "hse06_gap_eV": 2.56, "r2scan_rvv10_gap_without_spin_orbit_coupling_eV": 1.67, "spin_orbit_coupling_included": true, "bare_ionisation_energy_eV": 7.72, "bare_electron_affinity_eV": 5.16}, "fit": "1 cell of Tl₂PtCl₆(110) on 2 of SrIn₂O₄(001), with [1-10] along [010], in 64.4 Å² and 166 atoms; the film is strained by +1.4% and −4.5% in the plane and +1.3% along its normal", "values": {"valence_offset_eV": -0.47, "conduction_offset_eV": -1.39, "work_of_separation_J_per_m2": 0.72, "shortest_distance_across_A": 2.67, "interface_dipole_eV": 0.46, "alignment": "staggered (type II), with the lower conduction edge in Tl₂PtCl₆ and the higher valence edge in SrIn₂O₄"}, "standard_errors": {}, "definitions": {"valence_offset_eV": "The film's valence edge less the substrate's.", "conduction_offset_eV": "The film's conduction edge less the substrate's.", "work_of_separation_J_per_m2": "The energy to part the interface into two relaxed slabs, with the film still strained.", "shortest_distance_across_A": "The shortest distance between an atom of the substrate and one of the film.", "interface_dipole_eV": "How far joining raises the film's levels against the substrate's, from where a common vacuum level puts them."}, "search": ["the learned potential PET-MAD, with D3's dispersion, relaxed 32 placings, and has a work of separation of 0.81 J/m² for this one", "SrIn₂O₄ ends, before relaxing and in one cell of its face, in O, SrO at 0.7 Å, In₂ at 1.3 Å, O at 1.6 Å", "Tl₂PtCl₆ ends, before relaxing and in one cell of its face, in Cl₂, Tl₂PtCl₂ at 1.6 Å (the cut goes through a plane of Cl₄, and leaves it partly filled, with Cl₂)"], "other_endings": [], "bonding": "shortest distance across 2.67 Å (Tl–O, the film's atom first); contacts within 1.17 times their covalent radii and 0.7 Å of both atoms' shortest: Cl–In 3.1 per nm² at 2.76 Å, Tl–In 1.6 per nm² at 3.08 Å, Cl–Sr 6.2 per nm² at 3.10–3.38 Å", "structure": {"cell_A": [[6.55, 0.0, 0.0], [0.0, 9.829, 0.0], [0.0, 0.0, 57.6]], "symbols": "O O Sr In In O O O O In In Sr O O O O Sr In In O O O O In In Sr O O O O Sr In In O O O O In In Sr O O O O Sr In In O O O O In In Sr O O O O Sr In In O O O O In In Sr O O O O Sr In In O O O O In In Sr O O O O Sr In In O O O O In In Sr O O O O Sr In In O O O O In In Sr O O Cl Cl Tl Tl Pt Cl Cl Cl Cl Cl Cl Tl Tl Pt Cl Cl Cl Cl Cl Cl Tl Tl Pt Cl Cl Cl Cl Cl Cl Tl Tl Pt Cl Cl Cl Cl Cl Cl Tl Tl Pt Cl Cl Cl Cl Cl Cl Tl Tl Pt Cl Cl Cl Cl", "substrate_atoms": 112, "positions_from_the_learned_potential_A": [[0.82, 9.71, 6.86], [2.46, 2.83, 7.46], [0.82, 7.48, 7.6], [0.82, 4.0, 7.97], [2.46, 0.72, 7.84], [2.45, 5.59, 8.06], [2.46, 8.48, 9.07], [0.82, 1.16, 9.45], [0.82, 4.18, 10.07], [0.82, 9.05, 10.44], [2.46, 5.62, 10.44], [2.46, 2.37, 10.91], [0.82, 6.92, 11.08], [2.46, 9.59, 11.72], [2.46, 4.69, 12.43], [0.82, 2.03, 13.01], [2.46, 7.31, 13.18], [2.46, 0.69, 13.65], [0.82, 4.12, 13.71], [0.82, 9.04, 14.07], [0.82, 6.11, 14.69], [2.46, 3.72, 15.17], [2.46, 0.79, 15.79], [2.46, 5.71, 16.16], [0.82, 9.14, 16.21], [0.82, 2.51, 16.69], [2.46, 7.8, 16.86], [0.82, 5.13, 17.44], [0.82, 0.22, 18.19], [2.46, 2.88, 18.77], [0.82, 7.43, 18.93], [0.82, 4.23, 19.41], [2.46, 0.8, 19.47], [2.46, 5.71, 19.83], [2.46, 8.64, 20.45], [0.82, 1.19, 20.93], [0.82, 4.12, 21.55], [0.82, 9.03, 21.92], [2.46, 5.6, 21.97], [2.46, 2.4, 22.45], [0.82, 6.95, 22.62], [2.46, 9.61, 23.19], [2.46, 4.65, 23.9], [0.81, 2.02, 24.52], [2.46, 7.32, 24.68], [2.46, 0.72, 25.2], [0.81, 4.11, 25.2], [0.83, 9.09, 25.53], [0.82, 6.06, 26.14], [2.46, 3.6, 26.62], [2.46, 0.75, 27.43], [2.46, 5.65, 27.6], [0.81, 9.01, 27.65], [0.81, 2.61, 28.19], [2.45, 7.78, 28.13], [0.89, 4.98, 28.86], [4.09, 9.71, 6.86], [5.73, 2.83, 7.46], [4.09, 7.48, 7.6], [4.09, 4.0, 7.97], [5.73, 0.72, 7.84], [5.73, 5.59, 8.06], [5.73, 8.48, 9.07], [4.09, 1.16, 9.45], [4.09, 4.18, 10.07], [4.09, 9.05, 10.44], [5.73, 5.62, 10.44], [5.73, 2.37, 10.91], [4.09, 6.92, 11.08], [5.73, 9.59, 11.72], [5.73, 4.69, 12.43], [4.09, 2.03, 13.01], [5.73, 7.31, 13.18], [5.73, 0.69, 13.65], [4.09, 4.12, 13.71], [4.09, 9.04, 14.07], [4.09, 6.11, 14.69], [5.73, 3.72, 15.17], [5.73, 0.79, 15.79], [5.73, 5.71, 16.16], [4.09, 9.14, 16.21], [4.09, 2.51, 16.69], [5.73, 7.8, 16.86], [4.09, 5.13, 17.44], [4.09, 0.22, 18.19], [5.73, 2.88, 18.77], [4.09, 7.43, 18.93], [4.09, 4.23, 19.41], [5.73, 0.8, 19.47], [5.73, 5.71, 19.83], [5.73, 8.64, 20.45], [4.09, 1.19, 20.93], [4.09, 4.12, 21.55], [4.09, 9.03, 21.92], [5.73, 5.6, 21.97], [5.73, 2.4, 22.45], [4.09, 6.95, 22.62], [5.73, 9.61, 23.19], [5.73, 4.65, 23.91], [4.1, 2.02, 24.52], [5.73, 7.3, 24.75], [5.73, 0.71, 25.19], [4.1, 4.11, 25.2], [4.08, 9.09, 25.53], [4.08, 6.06, 26.13], [5.73, 3.66, 26.67], [5.73, 0.76, 27.39], [5.73, 5.67, 27.81], [4.1, 9.01, 27.65], [4.11, 2.6, 28.19], [5.73, 7.78, 28.02], [4.03, 4.97, 28.86], [0.82, 5.44, 50.74], [4.09, 5.45, 50.74], [5.73, 3.12, 49.01], [5.73, 7.79, 49.01], [2.46, 5.45, 49.1], [2.45, 7.79, 49.09], [2.46, 3.12, 49.08], [4.08, 5.46, 47.41], [0.83, 5.45, 47.42], [4.11, 0.53, 47.28], [0.8, 0.53, 47.29], [2.46, 7.87, 45.61], [2.46, 3.03, 45.61], [5.73, 0.54, 45.62], [5.73, 2.87, 45.62], [5.73, 8.04, 45.61], [0.8, 0.54, 43.94], [4.12, 0.54, 43.94], [0.84, 5.45, 43.8], [4.07, 5.45, 43.8], [5.74, 2.97, 42.14], [5.73, 7.93, 42.13], [2.46, 5.45, 42.14], [2.46, 7.79, 42.14], [2.46, 3.11, 42.14], [4.07, 5.45, 40.47], [0.85, 5.45, 40.47], [4.12, 0.54, 40.33], [0.8, 0.53, 40.33], [2.46, 7.88, 38.67], [2.45, 3.02, 38.66], [5.73, 0.54, 38.67], [5.73, 2.88, 38.66], [5.73, 8.03, 38.67], [0.8, 0.54, 37.0], [4.12, 0.54, 37.0], [0.84, 5.45, 36.86], [4.07, 5.45, 36.86], [5.74, 2.99, 35.34], [5.73, 7.95, 35.27], [2.46, 5.42, 35.18], [2.46, 7.74, 35.11], [2.46, 3.07, 35.21], [4.09, 5.34, 33.5], [0.82, 5.34, 33.51], [4.13, 0.71, 33.32], [0.78, 0.71, 33.33], [2.45, 6.58, 30.66], [2.46, 3.06, 32.06], [5.73, 0.46, 31.68], [5.73, 2.79, 31.09], [5.73, 8.0, 31.99], [0.93, 0.23, 30.15], [3.98, 0.23, 30.16]], "relaxed_positions_A": [[0.82, 9.71, 6.86], [2.46, 2.83, 7.46], [0.82, 7.48, 7.6], [0.82, 4.0, 7.97], [2.46, 0.72, 7.84], [2.45, 5.59, 8.06], [2.46, 8.48, 9.07], [0.82, 1.16, 9.45], [0.82, 4.18, 10.07], [0.82, 9.05, 10.44], [2.46, 5.62, 10.44], [2.46, 2.37, 10.91], [0.82, 6.92, 11.08], [2.46, 9.59, 11.72], [2.46, 4.69, 12.43], [0.82, 2.03, 13.01], [2.46, 7.31, 13.18], [2.46, 0.69, 13.65], [0.82, 4.12, 13.71], [0.82, 9.04, 14.07], [0.82, 6.11, 14.69], [2.46, 3.72, 15.17], [2.46, 0.79, 15.79], [2.46, 5.71, 16.16], [0.82, 9.14, 16.21], [0.82, 2.51, 16.69], [2.46, 7.8, 16.86], [0.82, 5.13, 17.44], [0.82, 0.22, 18.19], [2.46, 2.88, 18.77], [0.82, 7.43, 18.93], [0.82, 4.23, 19.41], [2.46, 0.8, 19.47], [2.46, 5.71, 19.83], [2.46, 8.64, 20.45], [0.82, 1.19, 20.93], [0.82, 4.12, 21.55], [0.82, 9.03, 21.92], [2.46, 5.6, 21.97], [2.46, 2.4, 22.45], [0.82, 6.95, 22.62], [2.46, 9.61, 23.19], [2.46, 4.67, 23.92], [0.81, 2.02, 24.54], [2.46, 7.32, 24.66], [2.46, 0.7, 25.19], [0.81, 4.12, 25.19], [0.83, 9.07, 25.55], [0.82, 6.07, 26.15], [2.46, 3.61, 26.62], [2.46, 0.74, 27.45], [2.46, 5.66, 27.57], [0.81, 9.0, 27.66], [0.81, 2.6, 28.16], [2.46, 7.77, 28.18], [0.9, 4.99, 28.88], [4.09, 9.71, 6.86], [5.73, 2.83, 7.46], [4.09, 7.48, 7.6], [4.09, 4.0, 7.97], [5.73, 0.72, 7.84], [5.73, 5.59, 8.06], [5.73, 8.48, 9.07], [4.09, 1.16, 9.45], [4.09, 4.18, 10.07], [4.09, 9.05, 10.44], [5.73, 5.62, 10.44], [5.73, 2.37, 10.91], [4.09, 6.92, 11.08], [5.73, 9.59, 11.72], [5.73, 4.69, 12.43], [4.09, 2.03, 13.01], [5.73, 7.31, 13.18], [5.73, 0.69, 13.65], [4.09, 4.12, 13.71], [4.09, 9.04, 14.07], [4.09, 6.11, 14.69], [5.73, 3.72, 15.17], [5.73, 0.79, 15.79], [5.73, 5.71, 16.16], [4.09, 9.14, 16.21], [4.09, 2.51, 16.69], [5.73, 7.8, 16.86], [4.09, 5.13, 17.44], [4.09, 0.22, 18.19], [5.73, 2.88, 18.77], [4.09, 7.43, 18.93], [4.09, 4.23, 19.41], [5.73, 0.8, 19.47], [5.73, 5.71, 19.83], [5.73, 8.64, 20.45], [4.09, 1.19, 20.93], [4.09, 4.12, 21.55], [4.09, 9.03, 21.92], [5.73, 5.6, 21.97], [5.73, 2.4, 22.45], [4.09, 6.95, 22.62], [5.73, 9.61, 23.19], [5.73, 4.66, 23.92], [4.1, 2.02, 24.54], [5.73, 7.29, 24.72], [5.73, 0.69, 25.18], [4.1, 4.12, 25.19], [4.08, 9.07, 25.55], [4.09, 6.07, 26.15], [5.73, 3.68, 26.68], [5.73, 0.76, 27.4], [5.73, 5.68, 27.81], [4.1, 9.0, 27.66], [4.1, 2.6, 28.16], [5.73, 7.78, 28.08], [4.01, 4.99, 28.88], [0.82, 5.46, 50.74], [4.09, 5.47, 50.75], [5.73, 3.14, 49.01], [5.73, 7.82, 49.01], [2.46, 5.47, 49.11], [2.45, 7.81, 49.1], [2.46, 3.14, 49.08], [4.08, 5.48, 47.42], [0.83, 5.47, 47.42], [4.11, 0.55, 47.29], [0.8, 0.56, 47.3], [2.46, 7.9, 45.62], [2.46, 3.06, 45.61], [5.73, 0.56, 45.62], [5.73, 2.89, 45.62], [5.73, 8.06, 45.61], [0.8, 0.56, 43.95], [4.12, 0.56, 43.94], [0.84, 5.47, 43.81], [4.07, 5.47, 43.81], [5.74, 2.99, 42.14], [5.73, 7.96, 42.14], [2.46, 5.48, 42.14], [2.46, 7.81, 42.14], [2.46, 3.14, 42.14], [4.07, 5.47, 40.47], [0.84, 5.47, 40.47], [4.12, 0.56, 40.34], [0.8, 0.56, 40.34], [2.46, 7.91, 38.67], [2.45, 3.04, 38.67], [5.73, 0.56, 38.67], [5.73, 2.9, 38.67], [5.73, 8.05, 38.67], [0.8, 0.56, 37.0], [4.12, 0.56, 37.0], [0.84, 5.47, 36.86], [4.07, 5.47, 36.86], [5.73, 2.99, 35.32], [5.73, 7.97, 35.2], [2.46, 5.42, 35.2], [2.46, 7.74, 35.11], [2.46, 3.09, 35.28], [4.09, 5.32, 33.55], [0.82, 5.33, 33.55], [4.13, 0.83, 33.36], [0.78, 0.83, 33.36], [2.45, 6.5, 30.53], [2.46, 3.1, 31.98], [5.73, 0.54, 31.71], [5.73, 2.84, 31.12], [5.73, 8.08, 32.08], [0.91, 0.26, 30.19], [4.0, 0.26, 30.19]], "largest_force_eV_per_A": 0.039}, "notes_on_the_results": {"warnings": ["Tl₂PtCl₆'s bare levels, and so the dipole, are those of its partly filled plane, and may be far from a real surface's. So may the line-up, where the crystals hardly bond.", "The joined cell has rearranged, moving an atom of Tl in Tl₂PtCl₆ by 1.8 Å, and another search could end elsewhere."]}, "run_times": ["structure search with the learned potential PET-MAD and D3 (166 atoms): 339 s on 16 vCPUs (AMD EPYC).", "r²SCAN+rVV10 potentials and edges of a bulk crystal in our DFT code, 2 runs (9 to 28 atoms): 7 to 10 s each on 16 vCPUs (AMD EPYC).", "HSE06 band edges of a bulk crystal in our DFT code (28 atoms): 8 s on 60 vCPUs (AMD EPYC).", "HSE06 band edges of a bulk crystal in our DFT code (9 atoms): 12 s on 16 vCPUs (AMD EPYC).", "r²SCAN+rVV10 relaxation of a slab in our DFT code, 3 runs (54 to 166 atoms): 79 to 919 s each on 16 vCPUs (AMD EPYC, Intel Xeon).", "r²SCAN+rVV10 single point of a slab in our DFT code, 3 runs (54 to 166 atoms): 33 to 213 s each on 16 vCPUs (Intel Xeon)."]}